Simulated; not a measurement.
{"material": "Im-3 IrAs₃(100) on P4/nmm NdOBr(001)", "family": "junctions of semiconductors and insulators", "design": {"substrate": "NdOBr", "film": "IrAs3", "fit": 1}, "method": "One abrupt interface between two stoichiometric slabs in vacuum, at 0 K, with the film strained to the substrate. Indices are on the axes of each space group's standard setting. Each crystal was relaxed beforehand in r²SCAN+rVV10 in VASP. The learned potential PET-MAD ranked its faces and endings, and with D3 chose the arrangement, and but for magnetic metals and some other magnets set the film's thinning and inner displacements and each slab's far face, which DFT holds as they are. r²SCAN+rVV10 in our DFT code (PAW, 480 eV, dipole correction) relaxed up to 6 Å on each side of the interface, and the same atoms of each slab alone, for up to three pairs of endings. The values are those of the pair with the highest work of separation less the cost of its two cuts, which is the potential's less what the bare slabs gain in DFT. Band edges are those of the unstrained bulk crystals in HSE06, plus any spin–orbit shift from r²SCAN in VASP, lined up by the atoms' potentials in each slab's middle, and followed to the interface along any field there.", "check_against_measurements": {"summary": "The valence offsets were compared with published measurements on 103 pairs, whatever face was measured, and the conduction offsets on 40, many of them derived from measured gaps. They were 0.91 and 0.93 eV off (root mean square). Half of the valence offsets were within 0.38 eV, but 19 missed by over 1 eV, and the worst by 3.9 eV. Sorted afterwards, those with a face that is said to be made neutral by a partly filled plane, or with a warning of a field, did no better than predicting no change, and those with a gap of over 6 eV were about 1.2 eV off. The work and the dipole are unchecked. About a fifth of the library was added after this comparison: most of its magnets, ordered alloys and semimetals, every crystal of over 24 atoms, and those with Pr, Nd or a noble gas.", "properties": {"valence offset": {"bar": "missed, with a mean error in a change of 0.92 eV, against a bar of 0.35 and 1.76 for predicting no change", "least_change_taken_as_resolved": "0.95 eV"}, "conduction offset": {"bar": "missed, with a mean error in a change of 0.70 eV, against a bar of 0.35 and 1.42 for predicting no change", "least_change_taken_as_resolved": "0.95 eV"}}}, "warnings": ["The 4f electrons of Nd are held in the core, as for a trivalent atom, by pslibrary's PAW files with an added f projector that was set by agreement with VASP.", "In real NdOBr, 4f levels can lie inside this gap, which may then be narrower by half an eV or more, and neither code has them.", "Nothing tests how far the two crystals would react in time, or whether this interface could be grown. Other faces, endings or oxygen contents can give very different values."], "caution": "Some of these results are doubtful; see the notes after them.", "substrate": {"formula": "NdOBr", "space_group": "P4/nmm", "lattice_lengths_A": [4.047, 4.047, 7.501], "face": "(001)", "cells_in_the_ending": 1, "outer_planes_before_relaxing": "Br, Nd at 1.5 Å, O₂ at 2.7 Å", "on_the_relaxed_bare_face": "each element's outermost atom lies at a depth of 0.0 Å for Br, 1.6 Å for Nd and 2.8 Å for O", "hse06_gap_eV": 5.5, "r2scan_rvv10_gap_without_spin_orbit_coupling_eV": 4.92, "spin_orbit_coupling_included": true, "bare_ionisation_energy_eV": 7.71, "bare_electron_affinity_eV": 2.22}, "film": {"formula": "IrAs3", "space_group": "Im-3", "lattice_lengths_A": [8.492, 8.492, 8.492], "face": "(100)", "cells_in_the_ending": 1, "outer_planes_before_relaxing": "As₂, As₄ at 1.3 Å, Ir₄ at 2.1 Å, As₄ at 3.0 Å (the cut goes through a plane of As₄, and leaves it partly filled, with As₂)", "on_the_relaxed_bare_face": "each element's outermost atom lies at a depth of 0.0 Å for As and 1.6 Å for Ir", "note": "The lattice lengths are the unstrained crystal's, and the bare levels the strained film's.", "hse06_gap_eV": 0.73, "r2scan_rvv10_gap_without_spin_orbit_coupling_eV": 0.4, "spin_orbit_coupling_included": true, "bare_ionisation_energy_eV": 4.86, "bare_electron_affinity_eV": 4.14}, "fit": "1 cell of IrAs₃(100) on 4 of NdOBr(001), with [010] along [100], in 65.5 Å² and 168 atoms; the film is strained by −4.7% and −4.7% in the plane and +2.9% along its normal", "values": {"valence_offset_eV": 2.79, "conduction_offset_eV": -1.98, "work_of_separation_J_per_m2": 0.3, "shortest_distance_across_A": 3.44, "interface_dipole_eV": -0.06, "alignment": "straddling (type I), with the lower conduction edge in IrAs₃ and the higher valence edge in IrAs₃"}, "standard_errors": {}, "definitions": {"valence_offset_eV": "The film's valence edge less the substrate's.", "conduction_offset_eV": "The film's conduction edge less the substrate's.", "work_of_separation_J_per_m2": "The energy to part the interface into two relaxed slabs, with the film still strained.", "shortest_distance_across_A": "The shortest distance between an atom of the substrate and one of the film.", "interface_dipole_eV": "How far joining raises the film's levels against the substrate's, from where a common vacuum level puts them."}, "search": ["the learned potential PET-MAD, with D3's dispersion, relaxed 32 placings, and has a work of separation of 0.39 J/m² for this one", "NdOBr ends, before relaxing and in one cell of its face, in Br, Nd at 1.5 Å, O₂ at 2.7 Å", "IrAs₃ ends, before relaxing and in one cell of its face, in As₂, As₄ at 1.3 Å, Ir₄ at 2.1 Å, As₄ at 3.0 Å (the cut goes through a plane of As₄, and leaves it partly filled, with As₂)", "the potential has no spin, and was given La in place of Nd"], "other_endings": [], "bonding": "shortest distance across 3.44 Å (As–Br, the film's atom first); contacts within 1.17 times their covalent radii and 0.7 Å of both atoms' shortest: none", "structure": {"cell_A": [[8.094, 0.0, 0.0], [0.0, 8.094, 0.0], [0.0, 0.0, 64.0]], "symbols": "Br Nd O O Nd Br Br Nd O O Nd Br Br Nd O O Nd Br Br Nd O O Nd Br Br Nd O O Nd Br Br Nd O O Nd Br Br Nd O O Nd Br Br Nd O O Nd Br Br Nd O O Nd Br Br Nd O O Nd Br Br Nd O O Nd Br Br Nd O O Nd Br As As As As As As Ir Ir Ir Ir As As As As As As As As As As As As Ir Ir Ir Ir As As As As As As As As As As As As Ir Ir Ir Ir As As As As As As As As As As As As Ir Ir Ir Ir As As As As As As As As As As As As Ir Ir Ir Ir As As As As As As As As As As As As Ir Ir Ir Ir As As As As As As", "substrate_atoms": 72, "positions_from_the_learned_potential_A": [[2.02, 0.0, 7.7], [0.0, 2.02, 9.32], [0.0, 0.0, 10.56], [2.03, 2.02, 10.56], [2.02, 0.0, 11.8], [0.0, 2.02, 13.34], [2.02, 0.0, 15.45], [0.0, 2.02, 16.96], [0.0, 0.0, 18.14], [2.02, 2.02, 18.14], [2.02, 0.0, 19.32], [0.0, 2.02, 20.84], [2.02, 0.0, 22.95], [0.02, 2.02, 24.49], [0.02, 0.0, 25.73], [2.03, 2.02, 25.75], [2.02, 8.09, 27.0], [0.0, 2.03, 28.52], [2.02, 4.05, 7.7], [0.0, 6.07, 9.32], [0.0, 4.05, 10.56], [2.03, 6.07, 10.56], [2.02, 4.05, 11.8], [0.0, 6.07, 13.34], [2.02, 4.05, 15.45], [0.0, 6.07, 16.96], [0.0, 4.05, 18.14], [2.02, 6.07, 18.14], [2.02, 4.05, 19.32], [0.0, 6.07, 20.84], [2.02, 4.05, 22.95], [0.01, 6.07, 24.49], [0.02, 4.05, 25.73], [2.03, 6.07, 25.76], [2.03, 4.06, 27.0], [7.94, 6.07, 28.49], [6.07, 0.0, 7.7], [4.05, 2.02, 9.32], [4.05, 0.0, 10.56], [6.07, 2.02, 10.56], [6.07, 0.0, 11.8], [4.05, 2.02, 13.34], [6.07, 0.0, 15.45], [4.05, 2.02, 16.96], [4.05, 0.0, 18.14], [6.07, 2.02, 18.14], [6.07, 0.0, 19.32], [4.05, 2.02, 20.84], [6.07, 0.0, 22.95], [4.03, 2.02, 24.49], [4.04, 0.0, 25.73], [6.07, 2.02, 25.71], [6.07, 0.0, 26.94], [4.05, 2.03, 28.52], [6.07, 4.05, 7.7], [4.05, 6.07, 9.32], [4.05, 4.05, 10.56], [6.07, 6.07, 10.56], [6.07, 4.05, 11.8], [4.05, 6.07, 13.34], [6.07, 4.05, 15.45], [4.05, 6.07, 16.96], [4.05, 4.05, 18.14], [6.07, 6.07, 18.14], [6.07, 4.05, 19.32], [4.05, 6.07, 20.84], [6.07, 4.05, 22.95], [4.04, 6.07, 24.49], [4.04, 4.05, 25.73], [6.07, 6.07, 25.68], [6.07, 4.05, 26.94], [4.2, 6.08, 28.49], [0.98, 7.22, 56.3], [0.96, 4.98, 56.3], [6.09, 3.24, 55.13], [6.1, 0.88, 55.09], [3.2, 2.04, 55.03], [0.98, 2.05, 54.72], [4.1, 4.03, 54.1], [0.03, 0.02, 54.17], [4.1, 0.05, 54.1], [0.02, 4.07, 54.17], [4.91, 6.09, 53.26], [7.28, 6.09, 53.27], [2.06, 4.87, 53.23], [2.06, 7.31, 53.22], [4.83, 3.25, 52.01], [7.34, 0.85, 51.99], [4.83, 0.84, 52.0], [7.34, 3.25, 51.99], [2.03, 7.33, 50.79], [2.03, 4.86, 50.79], [7.26, 6.1, 50.74], [4.89, 6.09, 50.74], [0.01, 0.02, 49.82], [4.05, 4.07, 49.82], [0.01, 4.07, 49.83], [4.05, 0.02, 49.82], [0.85, 2.04, 48.91], [3.22, 2.05, 48.91], [6.08, 0.81, 48.86], [6.08, 3.29, 48.86], [0.76, 7.28, 47.64], [3.3, 4.9, 47.64], [0.78, 4.89, 47.64], [3.28, 7.3, 47.64], [6.08, 3.29, 46.41], [6.08, 0.81, 46.42], [3.21, 2.05, 46.37], [0.85, 2.04, 46.37], [4.05, 4.07, 45.45], [0.01, 0.02, 45.45], [4.05, 0.02, 45.46], [0.01, 4.07, 45.45], [4.89, 6.09, 44.54], [7.26, 6.1, 44.54], [2.03, 4.86, 44.49], [2.03, 7.34, 44.49], [4.8, 3.24, 43.27], [7.35, 0.86, 43.27], [4.83, 0.84, 43.27], [7.32, 3.25, 43.27], [2.03, 7.33, 42.04], [2.03, 4.85, 42.05], [7.26, 6.1, 42.0], [4.89, 6.09, 42.0], [0.01, 0.02, 41.08], [4.05, 4.07, 41.08], [0.01, 4.07, 41.08], [4.05, 0.02, 41.08], [0.85, 2.04, 40.17], [3.22, 2.05, 40.17], [6.08, 0.81, 40.12], [6.08, 3.29, 40.12], [0.76, 7.28, 38.9], [3.3, 4.9, 38.9], [0.78, 4.89, 38.9], [3.28, 7.3, 38.9], [6.08, 3.29, 37.67], [6.08, 0.81, 37.68], [3.21, 2.05, 37.63], [0.85, 2.04, 37.63], [4.05, 4.07, 36.71], [0.01, 0.02, 36.71], [4.05, 0.02, 36.71], [0.01, 4.07, 36.71], [4.89, 6.09, 35.76], [7.26, 6.09, 35.76], [2.03, 4.87, 35.85], [2.03, 7.32, 35.85], [4.83, 3.25, 34.5], [7.32, 0.84, 34.5], [4.83, 0.83, 34.5], [7.32, 3.25, 34.5], [2.03, 7.31, 33.44], [2.03, 4.87, 33.44], [7.25, 6.09, 33.21], [4.9, 6.09, 33.21], [0.06, 0.01, 32.37], [4.0, 4.08, 32.37], [0.06, 4.08, 32.37], [4.0, 0.01, 32.37], [0.91, 2.04, 31.69], [3.14, 2.05, 31.69], [6.07, 0.82, 31.41], [6.08, 3.29, 31.38], [2.03, 4.85, 30.75], [2.03, 7.33, 30.75]], "relaxed_positions_A": [[2.02, 0.0, 7.7], [0.0, 2.02, 9.32], [0.0, 0.0, 10.56], [2.03, 2.02, 10.56], [2.02, 0.0, 11.8], [0.0, 2.02, 13.34], [2.02, 0.0, 15.45], [0.0, 2.02, 16.96], [0.0, 0.0, 18.14], [2.02, 2.02, 18.14], [2.02, 0.0, 19.32], [0.0, 2.02, 20.84], [2.02, 0.0, 22.95], [0.01, 2.03, 24.47], [0.01, 0.0, 25.65], [2.02, 2.03, 25.67], [2.02, 8.1, 26.84], [-0.02, 2.03, 28.4], [2.02, 4.05, 7.7], [0.0, 6.07, 9.32], [0.0, 4.05, 10.56], [2.03, 6.07, 10.56], [2.02, 4.05, 11.8], [0.0, 6.07, 13.34], [2.02, 4.05, 15.45], [0.0, 6.07, 16.96], [0.0, 4.05, 18.14], [2.02, 6.07, 18.14], [2.02, 4.05, 19.32], [0.0, 6.07, 20.84], [2.02, 4.05, 22.95], [0.01, 6.07, 24.47], [0.01, 4.05, 25.65], [2.02, 6.07, 25.67], [2.02, 4.05, 26.85], [7.98, 6.07, 28.39], [6.07, 0.0, 7.7], [4.05, 2.02, 9.32], [4.05, 0.0, 10.56], [6.07, 2.02, 10.56], [6.07, 0.0, 11.8], [4.05, 2.02, 13.34], [6.07, 0.0, 15.45], [4.05, 2.02, 16.96], [4.05, 0.0, 18.14], [6.07, 2.02, 18.14], [6.07, 0.0, 19.32], [4.05, 2.02, 20.84], [6.07, 0.0, 22.95], [4.04, 2.03, 24.47], [4.04, 0.0, 25.65], [6.07, 2.03, 25.63], [6.07, -0.0, 26.81], [4.07, 2.02, 28.4], [6.07, 4.05, 7.7], [4.05, 6.07, 9.32], [4.05, 4.05, 10.56], [6.07, 6.07, 10.56], [6.07, 4.05, 11.8], [4.05, 6.07, 13.34], [6.07, 4.05, 15.45], [4.05, 6.07, 16.96], [4.05, 4.05, 18.14], [6.07, 6.07, 18.14], [6.07, 4.05, 19.32], [4.05, 6.07, 20.84], [6.07, 4.05, 22.95], [4.04, 6.07, 24.47], [4.04, 4.05, 25.65], [6.07, 6.07, 25.62], [6.07, 4.05, 26.81], [4.16, 6.07, 28.39], [0.98, 7.22, 56.34], [0.96, 4.97, 56.34], [6.09, 3.23, 55.17], [6.09, 0.87, 55.13], [3.2, 2.04, 55.07], [0.98, 2.04, 54.76], [4.1, 4.03, 54.14], [0.03, 0.02, 54.21], [4.1, 0.05, 54.14], [0.02, 4.06, 54.21], [4.91, 6.08, 53.3], [7.28, 6.09, 53.31], [2.05, 4.86, 53.27], [2.06, 7.31, 53.26], [4.83, 3.25, 52.05], [7.33, 0.84, 52.03], [4.83, 0.83, 52.04], [7.33, 3.24, 52.04], [2.03, 7.32, 50.83], [2.03, 4.85, 50.83], [7.26, 6.09, 50.78], [4.89, 6.08, 50.78], [0.0, 0.02, 49.86], [4.05, 4.07, 49.86], [0.0, 4.06, 49.87], [4.05, 0.02, 49.86], [0.85, 2.04, 48.95], [3.21, 2.04, 48.95], [6.07, 0.81, 48.9], [6.08, 3.29, 48.9], [0.75, 7.28, 47.68], [3.3, 4.9, 47.68], [0.78, 4.88, 47.68], [3.27, 7.29, 47.68], [6.08, 3.28, 46.46], [6.07, 0.8, 46.46], [3.21, 2.05, 46.41], [0.84, 2.04, 46.41], [4.05, 4.07, 45.49], [0.0, 0.02, 45.49], [4.05, 0.02, 45.5], [0.01, 4.06, 45.49], [4.89, 6.08, 44.58], [7.26, 6.09, 44.58], [2.03, 4.85, 44.53], [2.03, 7.34, 44.53], [4.8, 3.23, 43.31], [7.35, 0.85, 43.31], [4.83, 0.84, 43.31], [7.32, 3.25, 43.31], [2.03, 7.33, 42.08], [2.03, 4.85, 42.09], [7.26, 6.09, 42.04], [4.89, 6.08, 42.04], [0.0, 0.02, 41.12], [4.05, 4.07, 41.12], [0.0, 4.06, 41.13], [4.05, 0.02, 41.12], [0.85, 2.04, 40.21], [3.21, 2.04, 40.21], [6.07, 0.81, 40.16], [6.08, 3.29, 40.16], [0.75, 7.28, 38.94], [3.3, 4.9, 38.94], [0.78, 4.88, 38.94], [3.27, 7.29, 38.94], [6.08, 3.28, 37.71], [6.07, 0.8, 37.72], [3.21, 2.05, 37.67], [0.84, 2.04, 37.67], [4.05, 4.07, 36.75], [0.0, 0.02, 36.75], [4.05, 0.02, 36.75], [0.01, 4.06, 36.75], [4.89, 6.09, 35.8], [7.26, 6.09, 35.8], [2.03, 4.86, 35.85], [2.03, 7.32, 35.86], [4.81, 3.25, 34.55], [7.34, 0.83, 34.55], [4.81, 0.83, 34.55], [7.34, 3.25, 34.55], [2.03, 7.31, 33.45], [2.03, 4.86, 33.45], [7.25, 6.09, 33.23], [4.9, 6.09, 33.23], [0.04, 0.0, 32.38], [4.02, 4.08, 32.38], [0.04, 4.08, 32.38], [4.02, 0.0, 32.38], [0.93, 2.04, 31.72], [3.13, 2.04, 31.72], [6.08, 0.78, 31.41], [6.07, 3.31, 31.39], [2.03, 4.86, 30.8], [2.03, 7.31, 30.8]], "largest_force_eV_per_A": 0.045}, "notes_on_the_results": {"warnings": ["The slab of IrAs₃ carries a field, by which its levels are put 0.18 eV lower at the interface than in its middle. The values are less sure for that.", "Alone, the slab of IrAs₃ has states deep in its gap, as a face that isn't fully reconstructed does. Its bare levels, the dipole and the work may therefore be far from a real surface's, and so may the line-up where the crystals hardly bond.", "The joined cell has next to no gap in r²SCAN, so the offsets depend on how the states there are filled.", "The joined cell has rearranged, moving an atom of As in IrAs₃ by 1.4 Å, and another search could end elsewhere.", "Alone, the slab of IrAs₃ has rearranged, moving an atom of As by 1.4 Å, much as in the joined cell. Its bare levels are that slab's, and the work is measured against it."]}, "run_times": ["structure search with the learned potential PET-MAD and D3 (168 atoms): 298 s on 16 vCPUs (AMD EPYC).", "r²SCAN+rVV10 potentials and edges of a bulk crystal in our DFT code, 2 runs (6 to 16 atoms): 7 to 9 s each on 16 vCPUs (AMD EPYC).", "HSE06 band edges of a bulk crystal in our DFT code (6 atoms): 27 s on 16 vCPUs (AMD EPYC).", "HSE06 band edges of a bulk crystal in our DFT code (16 atoms): 31 s on 16 vCPUs (AMD EPYC).", "r²SCAN+rVV10 relaxation of a slab in our DFT code, 3 runs (72 to 168 atoms): 82 to 545 s each on 16 vCPUs (Intel Xeon).", "r²SCAN+rVV10 single point of a slab in our DFT code (168 atoms): 452 s on 60 vCPUs (Intel Xeon).", "r²SCAN+rVV10 single point of a slab in our DFT code, 2 runs (72 to 96 atoms): 68 to 295 s each on 16 vCPUs (Intel Xeon)."]}